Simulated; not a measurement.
{"series": "Wet etching of Si(SiH₃)₃–Cl by HF₂⁻", "what_changes": "the number of explicit waters", "about": "These values are gathered from the members' own records, and the series may have further members that aren't given here. A pair of members is compared in the methods that have both. The methods disagree on it if two put it in opposite orders, each by more than any stated margin, and it's otherwise too close to tell if one is within that margin. Signs are counted likewise. A percentage is null where the mean size is within the margin. Agreement between methods doesn't show that they're right.", "quantities": [{"quantity": "the free-energy barrier at 25 °C, in kJ/mol, as the largest rise from the separate reactants, their complex or an intermediate", "methods_and_checks": ["Each cluster is a free molecule, whose name gives the bond that breaks after a dash, or as atoms 1 and 2 of its SMILES, and one step's rate isn't a film's etch rate. The functionals' values are def2-TZVPD single points by PySCF 2.15.1, in SMD water unless another continuum is named, on B3LYP-D4's structures, which a learned potential proposed, and with B3LYP-D4's vibrations. Any CCSD(T) is Psi4 1.11's DLPNO, with MP2's correction to the basis limit and ωB97M-V's solvation. The separate reactants are the cluster alone, and the etchant with its waters, each at 1 mol/L but for water, which is pure. Every method's barrier is along the path whose top is the lowest found by ωB97M-V, though it may start from a minimum beside that path, and every method's highest free energy is on that same path, which needn't be the lowest by the other methods. These calculations missed their check against measurements. ωB97M-V's barriers are 13 kJ/mol (17%) off on average for molecules in water, and order 49 of 53 clearly different pairs rightly, but its differences are about as far off as the measured ones are large. Against films' etch rates it's 27 kJ/mol (30%) off for Si, Ge and their compounds, and 44 (54%) too low for metals' oxides. It orders only 24 of 35 clear pairs of films rightly, and wrongly makes nitride faster than silica in dilute HF, and Ge slower than Si in H₂O₂.", {"for": ["no further water molecules", "1 further water molecule"], "about": "The continuum alone hydrates a small ion too weakly, so with few waters the separate reactants lie too high, by tens of kJ/mol where there are none, and the levels above them are too low. The barrier can still be much higher, with so little water to carry a proton or hydrate the group that leaves."}], "members": [{"member": "no further water molecules", "note": "Associative. Its record lists a doubt.", "ωB97M-V": 24.2, "PBE0-D3(BJ)": 31.4, "r²SCAN-D4": 24.4, "LC-ωPBE-D3(BJ)": 30.6, "CCSD(T)": 28.0, "ωB97M-V in C-PCM": 25.5}, {"member": "1 further water molecule", "note": "Associative.", "ωB97M-V": 15.2, "PBE0-D3(BJ)": 27.2, "r²SCAN-D4": 20.7, "LC-ωPBE-D3(BJ)": 26.0, "CCSD(T)": 22.7, "ωB97M-V in C-PCM": 17.1}, {"member": "2 further water molecules", "note": "Associative. Its record lists a doubt.", "ωB97M-V": 24.9, "PBE0-D3(BJ)": 34.9, "r²SCAN-D4": 27.4, "LC-ωPBE-D3(BJ)": 35.0, "CCSD(T)": 33.8, "ωB97M-V in C-PCM": 26.8}, {"member": "3 further water molecules", "note": "Associative.", "ωB97M-V": 27.9, "PBE0-D3(BJ)": 38.7, "r²SCAN-D4": 32.5, "LC-ωPBE-D3(BJ)": 39.2, "CCSD(T)": 37.5, "ωB97M-V in C-PCM": 28.4}, {"member": "4 further water molecules", "note": "Associative. Its record lists a doubt.", "ωB97M-V": 28.5, "PBE0-D3(BJ)": 36.1, "r²SCAN-D4": 29.9, "LC-ωPBE-D3(BJ)": 38.6, "ωB97M-V in C-PCM": 23.8}, {"member": "6 further water molecules", "note": "Associative. Its record lists a doubt.", "ωB97M-V": 44.8, "PBE0-D3(BJ)": 44.0, "r²SCAN-D4": 38.2, "LC-ωPBE-D3(BJ)": 44.2, "ωB97M-V in C-PCM": 52.4}], "agreement": {"margin": 4.0, "all methods": {"on_each_member's_sign": {"agree": 6, "disagree": 0}, "on_each_pair's_order": {"agree": 8, "disagree": 0, "too_close_to_tell": 7}}, "PBE0-D3(BJ) against ωB97M-V": {"on_each_member's_sign": {"agree": 6, "disagree": 0}, "on_each_pair's_order": {"agree": 10, "disagree": 0, "too_close_to_tell": 5}, "mean_difference": 7.8, "mean_absolute_difference_as_percent_of_the_mean_size": 29.2, "mean_absolute_difference_in_changes_between_members_as_percent_of_their_mean_size": 47.1}, "r²SCAN-D4 against ωB97M-V": {"on_each_member's_sign": {"agree": 6, "disagree": 0}, "on_each_pair's_order": {"agree": 9, "disagree": 0, "too_close_to_tell": 6}, "mean_difference": 1.27, "mean_absolute_difference_as_percent_of_the_mean_size": 12.6, "mean_absolute_difference_in_changes_between_members_as_percent_of_their_mean_size": 45.6}, "LC-ωPBE-D3(BJ) against ωB97M-V": {"on_each_member's_sign": {"agree": 6, "disagree": 0}, "on_each_pair's_order": {"agree": 10, "disagree": 0, "too_close_to_tell": 5}, "mean_difference": 8.02, "mean_absolute_difference_as_percent_of_the_mean_size": 29.8, "mean_absolute_difference_in_changes_between_members_as_percent_of_their_mean_size": 44.4}, "ωB97M-V in C-PCM against ωB97M-V": {"on_each_member's_sign": {"agree": 6, "disagree": 0}, "on_each_pair's_order": {"agree": 9, "disagree": 0, "too_close_to_tell": 6}, "mean_difference": 1.42, "mean_absolute_difference_as_percent_of_the_mean_size": 10.8, "mean_absolute_difference_in_changes_between_members_as_percent_of_their_mean_size": 40.5}, "CCSD(T) against ωB97M-V": {"on_each_member's_sign": {"agree": 4, "disagree": 0}, "on_each_pair's_order": {"agree": 3, "disagree": 0, "too_close_to_tell": 3}, "mean_difference": 7.45, "mean_absolute_difference_as_percent_of_the_mean_size": 32.3, "mean_absolute_difference_in_changes_between_members_as_percent_of_their_mean_size": 48.5}}}, {"quantity": "the path's highest free energy above the separate reactants at 25 °C, in kJ/mol", "methods_and_checks": ["Each cluster is a free molecule, whose name gives the bond that breaks after a dash, or as atoms 1 and 2 of its SMILES, and one step's rate isn't a film's etch rate. The functionals' values are def2-TZVPD single points by PySCF 2.15.1, in SMD water unless another continuum is named, on B3LYP-D4's structures, which a learned potential proposed, and with B3LYP-D4's vibrations. Any CCSD(T) is Psi4 1.11's DLPNO, with MP2's correction to the basis limit and ωB97M-V's solvation. The separate reactants are the cluster alone, and the etchant with its waters, each at 1 mol/L but for water, which is pure. Every method's barrier is along the path whose top is the lowest found by ωB97M-V, though it may start from a minimum beside that path, and every method's highest free energy is on that same path, which needn't be the lowest by the other methods. These calculations missed their check against measurements. ωB97M-V's barriers are 13 kJ/mol (17%) off on average for molecules in water, and order 49 of 53 clearly different pairs rightly, but its differences are about as far off as the measured ones are large. Against films' etch rates it's 27 kJ/mol (30%) off for Si, Ge and their compounds, and 44 (54%) too low for metals' oxides. It orders only 24 of 35 clear pairs of films rightly, and wrongly makes nitride faster than silica in dilute HF, and Ge slower than Si in H₂O₂.", {"for": ["no further water molecules", "1 further water molecule"], "about": "The continuum alone hydrates a small ion too weakly, so with few waters the separate reactants lie too high, by tens of kJ/mol where there are none, and the levels above them are too low. The barrier can still be much higher, with so little water to carry a proton or hydrate the group that leaves."}], "members": [{"member": "no further water molecules", "ωB97M-V": 24.2, "PBE0-D3(BJ)": 31.4, "r²SCAN-D4": 24.4, "LC-ωPBE-D3(BJ)": 30.6, "CCSD(T)": 28.0, "ωB97M-V in C-PCM": 25.5}, {"member": "1 further water molecule", "ωB97M-V": 15.2, "PBE0-D3(BJ)": 27.2, "r²SCAN-D4": 20.7, "LC-ωPBE-D3(BJ)": 26.0, "CCSD(T)": 22.7, "ωB97M-V in C-PCM": 17.1}, {"member": "2 further water molecules", "ωB97M-V": 24.9, "PBE0-D3(BJ)": 34.9, "r²SCAN-D4": 27.4, "LC-ωPBE-D3(BJ)": 35.0, "CCSD(T)": 33.8, "ωB97M-V in C-PCM": 26.8}, {"member": "3 further water molecules", "ωB97M-V": 27.9, "PBE0-D3(BJ)": 38.7, "r²SCAN-D4": 32.5, "LC-ωPBE-D3(BJ)": 39.2, "CCSD(T)": 37.5, "ωB97M-V in C-PCM": 28.4}, {"member": "4 further water molecules", "ωB97M-V": 28.5, "PBE0-D3(BJ)": 36.1, "r²SCAN-D4": 29.9, "LC-ωPBE-D3(BJ)": 38.6, "ωB97M-V in C-PCM": 23.8}, {"member": "6 further water molecules", "ωB97M-V": 44.8, "PBE0-D3(BJ)": 44.0, "r²SCAN-D4": 38.2, "LC-ωPBE-D3(BJ)": 44.2, "ωB97M-V in C-PCM": 52.4}], "agreement": {"margin": 4.0, "all methods": {"on_each_member's_sign": {"agree": 6, "disagree": 0}, "on_each_pair's_order": {"agree": 8, "disagree": 0, "too_close_to_tell": 7}}, "PBE0-D3(BJ) against ωB97M-V": {"on_each_member's_sign": {"agree": 6, "disagree": 0}, "on_each_pair's_order": {"agree": 10, "disagree": 0, "too_close_to_tell": 5}, "mean_difference": 7.8, "mean_absolute_difference_as_percent_of_the_mean_size": 29.2, "mean_absolute_difference_in_changes_between_members_as_percent_of_their_mean_size": 47.1}, "r²SCAN-D4 against ωB97M-V": {"on_each_member's_sign": {"agree": 6, "disagree": 0}, "on_each_pair's_order": {"agree": 9, "disagree": 0, "too_close_to_tell": 6}, "mean_difference": 1.27, "mean_absolute_difference_as_percent_of_the_mean_size": 12.6, "mean_absolute_difference_in_changes_between_members_as_percent_of_their_mean_size": 45.6}, "LC-ωPBE-D3(BJ) against ωB97M-V": {"on_each_member's_sign": {"agree": 6, "disagree": 0}, "on_each_pair's_order": {"agree": 10, "disagree": 0, "too_close_to_tell": 5}, "mean_difference": 8.02, "mean_absolute_difference_as_percent_of_the_mean_size": 29.8, "mean_absolute_difference_in_changes_between_members_as_percent_of_their_mean_size": 44.4}, "ωB97M-V in C-PCM against ωB97M-V": {"on_each_member's_sign": {"agree": 6, "disagree": 0}, "on_each_pair's_order": {"agree": 9, "disagree": 0, "too_close_to_tell": 6}, "mean_difference": 1.42, "mean_absolute_difference_as_percent_of_the_mean_size": 10.8, "mean_absolute_difference_in_changes_between_members_as_percent_of_their_mean_size": 40.5}, "CCSD(T) against ωB97M-V": {"on_each_member's_sign": {"agree": 4, "disagree": 0}, "on_each_pair's_order": {"agree": 3, "disagree": 0, "too_close_to_tell": 3}, "mean_difference": 7.45, "mean_absolute_difference_as_percent_of_the_mean_size": 32.3, "mean_absolute_difference_in_changes_between_members_as_percent_of_their_mean_size": 48.5}}}]}